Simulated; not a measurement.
{"material": "I-42d CuAlS₂(110) on C2/m As₂Te₃(201)", "family": "junctions of semiconductors and insulators", "design": {"substrate": "As2Te3", "film": "CuAlS2", "fit": 1}, "method": "One abrupt interface between two stoichiometric slabs in vacuum, at 0 K, with the film strained to the substrate. Indices are on the axes of each space group's standard setting. Each crystal was relaxed beforehand in r²SCAN+rVV10 in VASP. The learned potential PET-MAD ranked its faces and endings, and with D3 chose the arrangement, and but for magnetic metals and some other magnets set the film's thinning and inner displacements and each slab's far face, which DFT holds as they are. r²SCAN+rVV10 in our DFT code (PAW, 480 eV, dipole correction) relaxed up to 6 Å on each side of the interface, and the same atoms of each slab alone, for up to three pairs of endings. The values are those of the pair with the highest work of separation less the cost of its two cuts, which is the potential's less what the bare slabs gain in DFT. Band edges are those of the unstrained bulk crystals in HSE06, plus any spin–orbit shift from r²SCAN in VASP, lined up by the atoms' potentials in each slab's middle, and followed to the interface along any field there.", "check_against_measurements": {"summary": "The valence offsets were compared with published measurements on 103 pairs, whatever face was measured, and the conduction offsets on 40, many of them derived from measured gaps. They were 0.91 and 0.93 eV off (root mean square). Half of the valence offsets were within 0.38 eV, but 19 missed by over 1 eV, and the worst by 3.9 eV. Sorted afterwards, those with a face that is said to be made neutral by a partly filled plane, or with a warning of a field, did no better than predicting no change, and those with a gap of over 6 eV were about 1.2 eV off. The work and the dipole are unchecked. About a fifth of the library was added after this comparison: most of its magnets, ordered alloys and semimetals, every crystal of over 24 atoms, and those with Pr, Nd or a noble gas.", "properties": {"valence offset": {"bar": "missed, with a mean error in a change of 0.92 eV, against a bar of 0.35 and 1.76 for predicting no change", "least_change_taken_as_resolved": "0.95 eV"}, "conduction offset": {"bar": "missed, with a mean error in a change of 0.70 eV, against a bar of 0.35 and 1.42 for predicting no change", "least_change_taken_as_resolved": "0.95 eV"}}}, "known_limit": "Our DFT code often warns that a k-mesh, which is shifted off Γ, lacks the crystal's symmetry. For 107 bulk crystals with that warning, the HSE06 gaps were within 0.1 eV of VASP's. Its effect on the slabs is untested.", "warnings": ["Spin–orbit coupling may close or invert As₂Te₃'s gap, which these edges don't allow for, so they may be out by a few tenths of an eV.", "Nothing tests how far the two crystals would react in time, or whether this interface could be grown. Other faces, endings or oxygen contents can give very different values."], "caution": "Some of these results are doubtful; see the notes after them.", "substrate": {"formula": "As2Te3", "space_group": "C2/m", "lattice_lengths_A": [14.653, 4.022, 10.022], "face": "(201)", "cells_in_the_ending": 1, "outer_planes_before_relaxing": "Te, Te at 0.6 Å, AsTe at 1.3 Å, As at 1.9 Å", "on_the_relaxed_bare_face": "each element's outermost atom lies at a depth of 0.0 Å for Te and 1.4 Å for As", "hse06_gap_eV": 0.67, "r2scan_rvv10_gap_without_spin_orbit_coupling_eV": 0.57, "spin_orbit_coupling_included": true, "bare_ionisation_energy_eV": 4.98, "bare_electron_affinity_eV": 4.31}, "film": {"formula": "CuAlS2", "space_group": "I-42d", "lattice_lengths_A": [5.277, 5.277, 10.446], "face": "(110)", "cells_in_the_ending": 1, "outer_planes_before_relaxing": "CuAlS₂, CuAlS₂ at 1.9 Å", "on_the_relaxed_bare_face": "each element's outermost atom lies at a depth of 0.0 Å for S, 0.9 Å for Cu and 0.9 Å for Al", "note": "The lattice lengths are the unstrained crystal's, and the bare levels the strained film's.", "hse06_gap_eV": 3.14, "r2scan_rvv10_gap_without_spin_orbit_coupling_eV": 2.24, "spin_orbit_coupling_included": true, "bare_ionisation_energy_eV": 6.45, "bare_electron_affinity_eV": 3.32}, "fit": "4 cells of CuAlS₂(110) on 3 of As₂Te₃(201), with [3-3-1] along [010], in 155.4 Å² and 280 atoms; the film is strained by +2.3% and −2.6% in the plane and −0.3% along its normal", "values": {"valence_offset_eV": -0.39, "conduction_offset_eV": 2.08, "work_of_separation_J_per_m2": 0.27, "shortest_distance_across_A": 2.7, "interface_dipole_eV": 1.08, "alignment": "straddling (type I), with the lower conduction edge in As₂Te₃ and the higher valence edge in As₂Te₃"}, "standard_errors": {}, "definitions": {"valence_offset_eV": "The film's valence edge less the substrate's.", "conduction_offset_eV": "The film's conduction edge less the substrate's.", "work_of_separation_J_per_m2": "The energy to part the interface into two relaxed slabs, with the film still strained.", "shortest_distance_across_A": "The shortest distance between an atom of the substrate and one of the film.", "interface_dipole_eV": "How far joining raises the film's levels against the substrate's, from where a common vacuum level puts them."}, "search": ["the learned potential PET-MAD, with D3's dispersion, relaxed 32 placings, and has a work of separation of 0.30 J/m² for this one", "As₂Te₃ ends, before relaxing and in one cell of its face, in Te, Te at 0.6 Å, AsTe at 1.3 Å, As at 1.9 Å", "CuAlS₂ ends, before relaxing and in one cell of its face, in CuAlS₂, CuAlS₂ at 1.9 Å"], "other_endings": [], "bonding": "shortest distance across 2.70 Å (Al–Te, the film's atom first); contacts within 1.17 times their covalent radii and 0.7 Å of both atoms' shortest: Al–Te 1.9 per nm² at 2.70–2.94 Å, Cu–Te 0.6 per nm² at 2.90 Å", "structure": {"cell_A": [[-12.065, 0.0, 0.0], [-2.011, -12.884, 0.0], [0.0, 0.0, 53.76]], "symbols": "Te Te As Te As As Te As Te Te Te Te As Te As As Te As Te Te Te Te As Te As As Te As Te Te Te Te As Te As As Te As Te Te Te Te As Te As As Te As Te Te Te Te As Te As As Te As Te Te Te Te As Te As As Te As Te Te Te Te As Te As As Te As Te Te Te Te As Te As As Te As Te Te Te Te As Te As As Te As Te Te Te Te As Te As As Te As Te Te Te Te As Te As As Te As Te Te S Cu Al S S Cu Al S S Cu Al S S Cu Al S S Cu Al S S Cu Al S S Cu Al S S Cu Al S S Cu Al S S Cu Al S S Cu Al S S Cu Al S S Cu Al S S Cu Al S S Cu Al S S Cu Al S S Cu Al S S Cu Al S S Cu Al S S Cu Al S S Cu Al S S Cu Al S S Cu Al S S Cu Al S S Cu Al S S Cu Al S S Cu Al S S Cu Al S S Cu Al S S Cu Al S S Cu Al S S Cu Al S S Cu Al S S Cu Al S S Cu Al S S Cu Al S S Cu Al S S Cu Al S S Cu Al S S Cu Al S", "substrate_atoms": 120, "positions_from_the_learned_potential_A": [[-10.05, -12.17, 6.53], [-8.04, -8.79, 7.08], [-8.03, -1.55, 7.83], [-10.06, -5.15, 7.78], [-8.04, -11.18, 8.37], [-10.06, -8.05, 8.97], [-10.04, -1.14, 9.57], [-8.04, -4.76, 9.57], [-10.05, -10.43, 10.26], [-8.04, -7.06, 10.85], [-10.05, -3.83, 12.17], [-8.04, -0.46, 12.82], [-10.05, -6.16, 13.41], [-8.04, -9.83, 13.56], [-8.04, -2.9, 14.09], [-8.04, -12.61, 14.67], [-8.04, -5.69, 15.2], [-10.05, -9.36, 15.35], [-10.05, -2.17, 15.94], [-10.05, -11.69, 16.59], [-8.04, -8.46, 17.85], [-10.05, -5.09, 18.5], [-8.04, -10.79, 19.09], [-8.04, -1.57, 19.24], [-10.05, -7.53, 19.78], [-8.04, -4.36, 20.35], [-10.05, -10.32, 20.88], [-10.05, -1.1, 21.03], [-8.04, -6.8, 21.62], [-10.05, -3.43, 22.27], [-8.05, -0.23, 23.58], [-8.11, -9.67, 24.28], [-8.0, -2.56, 24.83], [-9.95, -6.16, 24.83], [-8.02, -12.17, 25.57], [-10.13, -9.14, 25.95], [-10.06, -2.17, 26.57], [-8.21, -5.84, 26.82], [-10.08, -11.47, 27.37], [-7.98, -8.32, 27.87], [-6.03, -12.17, 6.53], [-4.02, -8.79, 7.08], [-4.01, -1.55, 7.83], [-6.04, -5.15, 7.78], [-4.02, -11.18, 8.37], [-6.04, -8.05, 8.97], [-6.02, -1.14, 9.57], [-4.02, -4.76, 9.57], [-6.03, -10.43, 10.26], [-4.02, -7.06, 10.85], [-6.03, -3.83, 12.17], [-4.02, -0.46, 12.82], [-6.03, -6.16, 13.41], [-4.02, -9.83, 13.56], [-4.02, -2.9, 14.09], [-4.02, -12.61, 14.67], [-4.02, -5.69, 15.2], [-6.03, -9.36, 15.35], [-6.03, -2.17, 15.94], [-6.03, -11.69, 16.59], [-4.02, -8.46, 17.85], [-6.03, -5.09, 18.5], [-4.02, -10.79, 19.09], [-4.02, -1.57, 19.24], [-6.03, -7.53, 19.78], [-4.02, -4.36, 20.35], [-6.03, -10.32, 20.88], [-6.03, -1.1, 21.03], [-4.02, -6.8, 21.62], [-6.03, -3.43, 22.27], [-4.0, -0.16, 23.61], [-3.76, -9.7, 24.34], [-4.03, -2.53, 24.86], [-6.14, -6.06, 25.11], [-4.04, -12.23, 25.45], [-5.9, -8.94, 26.22], [-6.02, -2.07, 26.67], [-3.98, -5.66, 26.71], [-6.01, -11.46, 27.3], [-4.02, -7.9, 28.11], [-2.0, -12.17, 6.53], [-12.06, -8.79, 7.08], [-12.05, -1.55, 7.83], [-2.02, -5.15, 7.78], [-12.07, -11.18, 8.37], [-2.01, -8.05, 8.97], [-2.0, -1.14, 9.57], [-12.06, -4.76, 9.57], [-2.0, -10.43, 10.26], [-12.06, -7.06, 10.85], [-2.01, -3.83, 12.17], [-12.06, -0.46, 12.82], [-2.01, -6.16, 13.41], [-12.06, -9.83, 13.56], [-12.06, -2.9, 14.09], [-12.06, -12.61, 14.67], [-12.06, -5.69, 15.2], [-2.01, -9.36, 15.35], [-2.01, -2.17, 15.94], [-2.01, -11.69, 16.59], [-12.06, -8.46, 17.85], [-2.01, -5.09, 18.5], [-12.06, -10.79, 19.09], [-12.06, -1.57, 19.24], [-2.01, -7.53, 19.78], [-12.06, -4.36, 20.35], [-2.01, -10.32, 20.88], [-2.01, -1.1, 21.03], [-12.06, -6.8, 21.62], [-2.01, -3.43, 22.27], [-12.04, -0.13, 23.51], [-12.09, -9.78, 24.23], [-12.07, -2.49, 24.73], [-2.23, -6.3, 24.81], [-12.0, -12.28, 25.48], [-1.99, -9.05, 26.21], [-2.02, -2.16, 26.61], [-12.18, -5.06, 25.96], [-1.94, -11.57, 27.45], [-11.68, -6.04, 28.28], [-10.33, -10.69, 47.23], [-3.89, -2.67, 46.29], [-7.41, -4.28, 46.28], [-6.08, -2.6, 46.85], [-7.44, -12.32, 45.05], [-4.13, -6.5, 45.21], [-6.55, -1.39, 45.04], [-8.78, -1.09, 44.95], [-6.02, -2.61, 43.17], [-7.05, -4.65, 43.22], [-3.82, -3.05, 43.17], [-10.31, -10.7, 43.14], [-8.8, -1.02, 41.33], [-6.56, -1.44, 41.3], [-4.31, -6.24, 41.31], [-7.53, -12.28, 41.28], [-10.3, -10.67, 39.47], [-3.8, -3.05, 39.45], [-7.08, -4.63, 39.44], [-6.04, -2.63, 39.42], [-7.54, -12.29, 37.61], [-4.29, -6.27, 37.59], [-6.58, -1.41, 37.59], [-8.79, -1.01, 37.56], [-6.02, -2.62, 35.75], [-7.06, -4.66, 35.73], [-3.81, -3.02, 35.72], [-10.31, -10.68, 35.7], [-8.81, -1.02, 33.88], [-6.55, -1.42, 33.79], [-4.31, -6.25, 33.86], [-7.5, -12.27, 33.87], [-10.3, -10.8, 32.11], [-3.65, -3.27, 31.77], [-7.08, -4.61, 32.02], [-5.91, -2.68, 32.0], [-7.61, -12.27, 30.25], [-5.41, -12.35, 30.75], [-6.91, -1.08, 30.84], [-8.78, -1.07, 29.8], [-9.32, -4.25, 47.23], [-4.89, -9.12, 46.29], [-8.41, -10.72, 46.28], [-7.09, -9.04, 46.85], [-6.44, -5.87, 45.05], [-3.12, -0.06, 45.21], [-7.55, -7.83, 45.04], [-9.79, -7.53, 44.95], [-7.03, -9.05, 43.17], [-8.05, -11.1, 43.22], [-4.83, -9.49, 43.17], [-9.31, -4.26, 43.14], [-9.81, -7.46, 41.33], [-7.56, -7.88, 41.3], [-5.32, -12.69, 41.31], [-6.52, -5.84, 41.28], [-9.29, -4.23, 39.47], [-4.8, -9.49, 39.45], [-8.08, -11.08, 39.44], [-7.04, -9.07, 39.42], [-6.54, -5.85, 37.61], [-5.3, -12.71, 37.59], [-7.58, -7.85, 37.59], [-9.79, -7.45, 37.56], [-7.03, -9.06, 35.75], [-8.07, -11.1, 35.73], [-4.82, -9.47, 35.72], [-9.31, -4.24, 35.7], [-9.79, -7.5, 33.96], [-7.54, -7.87, 33.86], [-5.29, -12.72, 33.85], [-6.52, -5.83, 33.86], [-9.3, -4.22, 32.09], [-4.75, -9.57, 32.02], [-8.06, -11.02, 32.05], [-6.99, -9.04, 31.99], [-6.57, -5.73, 30.16], [-4.31, -6.07, 30.37], [-7.77, -7.6, 30.42], [-9.92, -7.35, 30.4], [-2.79, -1.03, 47.23], [-10.42, -5.9, 46.29], [-1.88, -7.5, 46.28], [-12.62, -5.82, 46.85], [-11.97, -2.65, 45.05], [-10.66, -9.72, 45.21], [-1.02, -4.61, 45.04], [-3.25, -4.31, 44.95], [-12.56, -5.83, 43.17], [-1.52, -7.88, 43.22], [-10.36, -6.27, 43.17], [-2.77, -1.04, 43.14], [-3.27, -4.24, 41.33], [-1.03, -4.66, 41.3], [-10.85, -9.46, 41.31], [-12.05, -2.62, 41.28], [-2.76, -1.01, 39.47], [-10.33, -6.27, 39.45], [-1.55, -7.85, 39.44], [-12.57, -5.85, 39.42], [-12.07, -2.63, 37.61], [-10.83, -9.49, 37.59], [-1.05, -4.63, 37.59], [-3.26, -4.23, 37.56], [-12.56, -5.84, 35.75], [-1.53, -7.88, 35.73], [-10.35, -6.24, 35.72], [-2.77, -1.02, 35.7], [-3.3, -4.23, 33.87], [-1.04, -4.62, 33.89], [-10.88, -9.49, 33.87], [-12.07, -2.58, 33.82], [-2.75, -1.11, 32.06], [-10.45, -6.19, 32.24], [-1.55, -7.83, 31.96], [-12.66, -5.79, 31.98], [-12.12, -2.55, 30.04], [-9.98, -2.7, 30.65], [-1.06, -4.6, 30.05], [-3.21, -4.23, 29.79], [-3.79, -7.47, 47.23], [-11.43, -12.34, 46.29], [-0.87, -1.06, 46.28], [-13.62, -12.27, 46.85], [-12.97, -9.1, 45.05], [-9.66, -3.28, 45.21], [-2.03, -11.05, 45.04], [-4.26, -10.75, 44.95], [-13.56, -12.27, 43.17], [-0.51, -1.43, 43.22], [-11.36, -12.71, 43.17], [-3.78, -7.48, 43.14], [-4.28, -10.68, 41.33], [-2.03, -11.1, 41.3], [-9.84, -3.02, 41.31], [-13.06, -9.06, 41.28], [-3.76, -7.45, 39.47], [-11.34, -12.71, 39.45], [-0.54, -1.41, 39.44], [-13.58, -12.29, 39.42], [-13.07, -9.07, 37.61], [-9.82, -3.05, 37.59], [-2.05, -11.08, 37.59], [-4.26, -10.67, 37.56], [-13.56, -12.28, 35.75], [-0.53, -1.44, 35.73], [-11.35, -12.69, 35.72], [-3.78, -7.46, 35.7], [-4.24, -10.72, 33.92], [-1.97, -11.15, 33.78], [-9.87, -3.02, 33.89], [-13.08, -9.05, 33.83], [-3.77, -7.48, 32.05], [-9.21, -0.07, 31.8], [-0.52, -1.43, 31.9], [-13.52, -12.31, 31.85], [-13.1, -9.02, 30.11], [-10.98, -9.22, 30.75], [-2.18, -10.94, 30.18], [-4.33, -10.58, 30.07]], "relaxed_positions_A": [[-10.05, -12.17, 6.53], [-8.04, -8.79, 7.08], [-8.03, -1.55, 7.83], [-10.06, -5.15, 7.78], [-8.04, -11.18, 8.37], [-10.06, -8.05, 8.97], [-10.04, -1.14, 9.57], [-8.04, -4.76, 9.57], [-10.05, -10.43, 10.26], [-8.04, -7.06, 10.85], [-10.05, -3.83, 12.17], [-8.04, -0.46, 12.82], [-10.05, -6.16, 13.41], [-8.04, -9.83, 13.56], [-8.04, -2.9, 14.09], [-8.04, -12.61, 14.67], [-8.04, -5.69, 15.2], [-10.05, -9.36, 15.35], [-10.05, -2.17, 15.94], [-10.05, -11.69, 16.59], [-8.04, -8.46, 17.85], [-10.05, -5.09, 18.5], [-8.04, -10.79, 19.09], [-8.04, -1.57, 19.24], [-10.05, -7.53, 19.78], [-8.04, -4.36, 20.35], [-10.05, -10.32, 20.88], [-10.05, -1.1, 21.03], [-8.04, -6.8, 21.62], [-10.05, -3.43, 22.27], [-8.04, -0.21, 23.52], [-8.06, -9.68, 24.25], [-8.02, -2.54, 24.76], [-9.97, -6.18, 24.87], [-7.99, -12.18, 25.54], [-10.11, -9.17, 25.89], [-10.06, -2.1, 26.5], [-8.23, -5.89, 26.88], [-10.09, -11.48, 27.3], [-8.01, -8.39, 27.91], [-6.03, -12.17, 6.53], [-4.02, -8.79, 7.08], [-4.01, -1.55, 7.83], [-6.04, -5.15, 7.78], [-4.02, -11.18, 8.37], [-6.04, -8.05, 8.97], [-6.02, -1.14, 9.57], [-4.02, -4.76, 9.57], [-6.03, -10.43, 10.26], [-4.02, -7.06, 10.85], [-6.03, -3.83, 12.17], [-4.02, -0.46, 12.82], [-6.03, -6.16, 13.41], [-4.02, -9.83, 13.56], [-4.02, -2.9, 14.09], [-4.02, -12.61, 14.67], [-4.02, -5.69, 15.2], [-6.03, -9.36, 15.35], [-6.03, -2.17, 15.94], [-6.03, -11.69, 16.59], [-4.02, -8.46, 17.85], [-6.03, -5.09, 18.5], [-4.02, -10.79, 19.09], [-4.02, -1.57, 19.24], [-6.03, -7.53, 19.78], [-4.02, -4.36, 20.35], [-6.03, -10.32, 20.88], [-6.03, -1.1, 21.03], [-4.02, -6.8, 21.62], [-6.03, -3.43, 22.27], [-3.99, -0.12, 23.59], [-3.79, -9.66, 24.34], [-4.01, -2.5, 24.81], [-6.17, -6.17, 25.12], [-4.02, -12.2, 25.46], [-5.94, -8.95, 26.26], [-6.01, -2.04, 26.59], [-4.02, -5.67, 26.72], [-6.0, -11.49, 27.3], [-4.01, -7.91, 28.11], [-2.0, -12.17, 6.53], [-12.06, -8.79, 7.08], [-12.05, -1.55, 7.83], [-2.02, -5.15, 7.78], [-12.07, -11.18, 8.37], [-2.01, -8.05, 8.97], [-2.0, -1.14, 9.57], [-12.06, -4.76, 9.57], [-2.0, -10.43, 10.26], [-12.06, -7.06, 10.85], [-2.01, -3.83, 12.17], [-12.06, -0.46, 12.82], [-2.01, -6.16, 13.41], [-12.06, -9.83, 13.56], [-12.06, -2.9, 14.09], [-12.06, -12.61, 14.67], [-12.06, -5.69, 15.2], [-2.01, -9.36, 15.35], [-2.01, -2.17, 15.94], [-2.01, -11.69, 16.59], [-12.06, -8.46, 17.85], [-2.01, -5.09, 18.5], [-12.06, -10.79, 19.09], [-12.06, -1.57, 19.24], [-2.01, -7.53, 19.78], [-12.06, -4.36, 20.35], [-2.01, -10.32, 20.88], [-2.01, -1.1, 21.03], [-12.06, -6.8, 21.62], [-2.01, -3.43, 22.27], [-12.05, -0.12, 23.44], [-12.09, -9.76, 24.19], [-12.06, -2.47, 24.66], [-2.22, -6.3, 24.82], [-12.02, -12.25, 25.43], [-2.03, -9.04, 26.22], [-1.99, -2.1, 26.55], [-12.16, -5.05, 26.0], [-1.94, -11.57, 27.41], [-11.63, -6.1, 28.3], [-10.33, -10.7, 47.25], [-3.89, -2.69, 46.31], [-7.41, -4.3, 46.29], [-6.08, -2.62, 46.86], [-7.45, -12.33, 45.07], [-4.13, -6.51, 45.23], [-6.55, -1.41, 45.05], [-8.79, -1.1, 44.96], [-6.03, -2.62, 43.18], [-7.05, -4.67, 43.23], [-3.82, -3.07, 43.18], [-10.32, -10.72, 43.16], [-8.8, -1.03, 41.34], [-6.56, -1.45, 41.32], [-4.32, -6.26, 41.32], [-7.53, -12.3, 41.29], [-10.3, -10.69, 39.49], [-3.8, -3.06, 39.46], [-7.08, -4.65, 39.45], [-6.04, -2.64, 39.43], [-7.55, -12.31, 37.62], [-4.3, -6.28, 37.6], [-6.58, -1.43, 37.6], [-8.79, -1.02, 37.57], [-6.03, -2.63, 35.77], [-7.07, -4.67, 35.74], [-3.81, -3.04, 35.73], [-10.31, -10.69, 35.71], [-8.81, -1.04, 33.89], [-6.54, -1.44, 33.83], [-4.31, -6.26, 33.88], [-7.5, -12.27, 33.87], [-10.3, -10.82, 32.12], [-3.65, -3.29, 31.75], [-7.07, -4.61, 32.02], [-5.92, -2.68, 31.99], [-7.62, -12.26, 30.23], [-5.42, -12.38, 30.74], [-6.92, -1.07, 30.83], [-8.79, -1.05, 29.76], [-9.33, -4.26, 47.25], [-4.89, -9.13, 46.31], [-8.42, -10.74, 46.29], [-7.09, -9.06, 46.86], [-6.44, -5.89, 45.07], [-3.13, -0.07, 45.23], [-7.56, -7.85, 45.05], [-9.79, -7.55, 44.96], [-7.03, -9.06, 43.18], [-8.06, -11.11, 43.23], [-4.83, -9.51, 43.18], [-9.31, -4.28, 43.16], [-9.81, -7.47, 41.34], [-7.57, -7.89, 41.32], [-5.32, -12.7, 41.32], [-6.53, -5.85, 41.29], [-9.29, -4.24, 39.49], [-4.8, -9.51, 39.46], [-8.09, -11.09, 39.45], [-7.05, -9.08, 39.43], [-6.54, -5.86, 37.62], [-5.3, -12.72, 37.6], [-7.58, -7.87, 37.6], [-9.8, -7.46, 37.57], [-7.03, -9.08, 35.77], [-8.07, -11.12, 35.74], [-4.82, -9.48, 35.73], [-9.31, -4.25, 35.71], [-9.8, -7.52, 33.96], [-7.55, -7.88, 33.88], [-5.3, -12.74, 33.86], [-6.52, -5.84, 33.86], [-9.29, -4.23, 32.09], [-4.74, -9.57, 32.02], [-8.06, -11.03, 32.05], [-6.99, -9.05, 32.0], [-6.57, -5.73, 30.15], [-4.29, -6.08, 30.35], [-7.75, -7.59, 30.48], [-9.91, -7.37, 30.39], [-2.79, -1.04, 47.25], [-10.42, -5.91, 46.31], [-1.88, -7.52, 46.29], [-12.62, -5.84, 46.86], [-11.97, -2.67, 45.07], [-10.67, -9.74, 45.23], [-1.02, -4.63, 45.05], [-3.26, -4.33, 44.96], [-12.56, -5.84, 43.18], [-1.52, -7.89, 43.23], [-10.36, -6.29, 43.18], [-2.78, -1.05, 43.16], [-3.27, -4.25, 41.34], [-1.03, -4.67, 41.32], [-10.85, -9.48, 41.32], [-12.06, -2.63, 41.29], [-2.76, -1.02, 39.49], [-10.33, -6.28, 39.46], [-1.55, -7.87, 39.45], [-12.58, -5.86, 39.43], [-12.07, -2.64, 37.62], [-10.83, -9.5, 37.6], [-1.05, -4.65, 37.6], [-3.26, -4.24, 37.57], [-12.56, -5.86, 35.77], [-1.54, -7.9, 35.74], [-10.35, -6.26, 35.73], [-2.77, -1.03, 35.71], [-3.31, -4.24, 33.87], [-1.05, -4.63, 33.91], [-10.89, -9.5, 33.89], [-12.06, -2.59, 33.82], [-2.75, -1.13, 32.06], [-10.44, -6.2, 32.23], [-1.54, -7.84, 31.97], [-12.65, -5.79, 31.99], [-12.11, -2.57, 30.03], [-9.94, -2.71, 30.61], [-1.04, -4.62, 30.07], [-3.2, -4.24, 29.75], [-3.8, -7.48, 47.25], [-11.43, -12.35, 46.31], [-0.88, -1.08, 46.29], [-13.62, -12.28, 46.86], [-12.98, -9.11, 45.07], [-9.66, -3.29, 45.23], [-2.03, -11.07, 45.05], [-4.26, -10.77, 44.96], [-13.57, -12.28, 43.18], [-0.52, -1.45, 43.23], [-11.36, -12.73, 43.18], [-3.78, -7.5, 43.16], [-4.28, -10.69, 41.34], [-2.04, -11.11, 41.32], [-9.85, -3.04, 41.32], [-13.06, -9.08, 41.29], [-3.76, -7.47, 39.49], [-11.34, -12.73, 39.46], [-0.55, -1.43, 39.45], [-13.58, -12.31, 39.43], [-13.08, -9.08, 37.62], [-9.83, -3.06, 37.6], [-2.05, -11.09, 37.6], [-4.27, -10.69, 37.57], [-13.57, -12.3, 35.77], [-0.53, -1.45, 35.74], [-11.36, -12.7, 35.73], [-3.78, -7.47, 35.71], [-4.25, -10.73, 33.92], [-1.98, -11.16, 33.8], [-9.87, -3.03, 33.9], [-13.08, -9.06, 33.83], [-3.77, -7.48, 32.05], [-9.22, -0.08, 31.79], [-0.52, -1.46, 31.91], [-13.51, -12.34, 31.88], [-13.1, -9.03, 30.12], [-10.96, -9.25, 30.73], [-2.2, -10.92, 30.28], [-4.34, -10.6, 30.05]], "largest_force_eV_per_A": 0.016}, "notes_on_the_results": {"warnings": ["The joined cell has rearranged, moving an atom of Te in As₂Te₃ by 2.0 Å, and another search could end elsewhere.", "The crystals have begun to react or mix, and the values include that. These atoms have lost at least half of their shortest bonds to their own crystal, and are bonded to the other: 1 Te of As₂Te₃ (from As to Al)."]}, "run_times": ["structure search with the learned potential PET-MAD and D3 (280 atoms): 622 s on 16 vCPUs (AMD EPYC).", "r²SCAN+rVV10 potentials and edges of a bulk crystal in our DFT code, 2 runs (8 to 10 atoms): 6 s each on 16 vCPUs (AMD EPYC).", "HSE06 band edges of a bulk crystal in our DFT code, 2 runs (8 to 10 atoms): 15 to 19 s each on 16 vCPUs (AMD EPYC).", "r²SCAN+rVV10 relaxation of a slab in our DFT code, 3 runs (120 to 280 atoms): 204 to 1,868 s each on 16 vCPUs (AMD EPYC, Intel Xeon).", "r²SCAN+rVV10 single point of a slab in our DFT code, 3 runs (120 to 280 atoms): 73 to 627 s each on 16 vCPUs (AMD EPYC)."]}